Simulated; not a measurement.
{"series": "incorporation of an adatom, as the face changes (dopant: Ge; its sublattice: cation sites; crystal: GaN; cover: none)", "what_changes": "the face", "about": "These values are gathered from the members' own records, and the series may have further members that aren't given here. A pair of members is compared in the methods that have both. The methods disagree on it if two put it in opposite orders, each by more than any stated margin, and it's otherwise too close to tell if one is within that margin. Signs are counted likewise. A percentage is null where the mean size is within the margin. Agreement between methods doesn't show that they're right.", "quantities": [{"quantity": "the incorporation energy, in eV", "methods_and_checks": ["Plane-wave PAW DFT on slabs in the DFT code, with no zero-point terms. A learned potential proposed the structures, r²SCAN+rVV10 converged them, and any other method is a single point on those. This sort of energy hasn't been checked against measurements. RPBE has no dispersion term, so can put a state that dispersion binds, as it does a large adsorbed molecule, far too high. The methods' agreement is therefore also counted without it."], "members": [{"member": "(10-10)", "r²SCAN+rVV10": -0.48, "HSE06-D3(BJ)": -0.52, "rev-vdW-DF2": -0.63, "RPBE": -0.62}, {"member": "(11-20)", "r²SCAN+rVV10": -0.51, "HSE06-D3(BJ)": -0.56, "rev-vdW-DF2": -0.53, "RPBE": -0.52, "ωB97M-V": -0.55}], "agreement": {"margin": 0.03, "all methods but RPBE": {"on_each_member's_sign": {"agree": 2, "disagree": 0}, "on_each_pair's_order": {"agree": 0, "disagree": 1}}, "all methods": {"on_each_member's_sign": {"agree": 2, "disagree": 0}, "on_each_pair's_order": {"agree": 0, "disagree": 1}}, "HSE06-D3(BJ) against r²SCAN+rVV10": {"on_each_member's_sign": {"agree": 2, "disagree": 0}, "on_each_pair's_order": {"agree": 0, "disagree": 0, "too_close_to_tell": 1}, "mean_difference": -0.045, "mean_absolute_difference_as_percent_of_the_mean_size": 9.1, "mean_absolute_difference_in_changes_between_members_as_percent_of_their_mean_size": 33.3}, "rev-vdW-DF2 against r²SCAN+rVV10": {"on_each_member's_sign": {"agree": 2, "disagree": 0}, "on_each_pair's_order": {"agree": 0, "disagree": 0, "too_close_to_tell": 1}, "mean_difference": -0.085, "mean_absolute_difference_as_percent_of_the_mean_size": 17.2, "mean_absolute_difference_in_changes_between_members_as_percent_of_their_mean_size": 433.3}, "RPBE against r²SCAN+rVV10": {"on_each_member's_sign": {"agree": 2, "disagree": 0}, "on_each_pair's_order": {"agree": 0, "disagree": 0, "too_close_to_tell": 1}, "mean_difference": -0.075, "mean_absolute_difference_as_percent_of_the_mean_size": 15.2, "mean_absolute_difference_in_changes_between_members_as_percent_of_their_mean_size": 433.3}}}]}